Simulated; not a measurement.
{"series": "Thermal ALD from MoF5 and SiH3CH3", "what_changes": "the film or its face", "about": "These values are gathered from the members' own records, and the series may have further members that aren't given here. A pair of members is compared in the methods that have both. The methods disagree on it if two put it in opposite orders, each by more than any stated margin, and it's otherwise too close to tell if one is within that margin. Signs are counted likewise. A percentage is null where the mean size is within the margin. Agreement between methods doesn't show that they're right.", "quantities": [{"quantity": "the lowest temperature at which the film grows, limited or not, in K", "methods_and_checks": ["Our own mean-field simulations of thermal ALD on one face of the film, every 25 °C from 50 to 650 °C, with rate constants from plane-wave DFT: rev-vdW-DF2's structures and vibrations, and each functional's single points. The model has only the film's own surface and buries free carbon only where a quantity says so, so it can miss the decomposition that ends a real window. It assumes that by-products never return, so that an uphill cycle can run, that a dose of Si or B limits itself, and that just one layer of a compound film can react in a cycle, and mixes freely. It also assumes that H and a co-reactant's own species don't crowd the precursor's, though in DFT's layers they do. Many windows rest on that, so a note gives rev-vdW-DF2's value with shared crowding where it differs. Each cycle has its own list of steps, whose choice can change a carbon-bearing precursor's growth hundreds of times, and decide whether there is any. A full layer can jam, since a step's products need their whole size in it, which can give a false lack of growth. Growth can be very sensitive to those sizes: making one residue 7% smaller cut one cycle's a hundredfold, and giving fragments that differ only in H their own sizes, in place of one, moved some onsets by over 200 K, in several functionals alike. Growth counts as the film's where it's near its composition, the precursor doesn't go on depositing with its residues, and no one foreign solid stays favoured, with over one atom a nm² of its foreign elements on the face, through all the doses (in unlimited growth, the precursor's) of the last cycle, or of most of the last ones where they swing. One usually is after some dose, so a real film may be impure. Growth doesn't count as self-limited where a longer dose of the precursor, or of a co-reactant with Al or Zn, was found to raise the deposit steeply, to several layers. All four functionals put every checked deposition from a halide, a carbonyl or RuO4 too far uphill, by about half of its enthalpy's mean size, so a lack of growth, or etching, may be false even where they agree. This model missed our pass mark against published processes (70% of each outcome right, and temperatures within 50 K, better than guessing their median and 75% in order). So did an earlier version, whose cases guided its changes. It ran at its own doses, on flat faces, and is fitted to no case, but wasn't built blind to any. Growth counted, self-limited or not, at any temperature that the paper tried, unless one foreign solid stayed favoured. The figures are rev-vdW-DF2's. Its new cases are too few for a pass. Of 6 processes that grew the metal, it grew it in 3, but all of those are just old cases with one more dose. In 6 that grew an oxide or a nitride, it grew no metal, but nothing else either. For 7 precursors, its temperatures of decomposition were a mean 219 K from the published ones (42% of the absolute temperature; +162 K with its sign), or 120 K (23%; +40 K) if their carbon can become graphite, against 85 K for guessing their median. Many of the published ones are only upper bounds, and one is disputed. On the old cases, which are no test of the changes, it grew the metal in 19 of the 24 that did (RPBE in 4, and rev-vdW-DF2 in 2 if every adsorbate crowds every other), and wrongly in 3 of the 11 that didn't. It was off by 78 K (16%; +58 K) in 18 lowest reported temperatures of growth, against 47 K for guessing, and by 267 K (50%; +255 K) in 8 of decomposition, or 126 K (24%; +37 K) with graphite, against 86 K. Temperatures outside 50 to 650 °C count as those ends, and without graphite 9 of the 15 precursors didn't decompose below 650 °C. Most of the processes that grew the metal burn the ligands of Ru, Rh or Ir, and none confirms the model's growth from a chloride, or of a silicide or an aluminide. The model also missed our pass mark on published processes for Co, Cu, Ni, Pt, W and four nitrides, with no silicide or aluminide among them. They were listed beforehand, but the model was then changed after runs on closely related cycles, and a few weren't calculated. In rev-vdW-DF2 it grew the metal in 13 of 15 that did (7 if every adsorbate crowds every other, and 4 in RPBE), though two of those were only a Cu precursor's own decomposition. The count stayed at 13 until more of nitrogen's steps were added, which made it 14, but that came after these results had been seen, so the gain is no test. It grew the metal in just 2 of 12 more that had been set aside as poorer tests. It grew a conducting nitride in 2 of 10 that did, and only from 450 °C. Of 28 that gave an oxide, another nitride or nothing, it wrongly grew the conductor in 11 (4 with that crowding), and nothing in 14. With O₂ or O₃ as the only co-reactant, all 12 processes of Co, Cu, Ni and W really gave oxides, but it gave the metal in 7. It was off by a mean 122 K (23% of the absolute temperature; +89 K with its sign) in 11 lowest reported temperatures of growth, most of all on the nitrides, against 79 K for guessing their median. In 11 temperatures of decomposition, many only bounds and none on Cu or Ni, it was off by 264 K (51%; +264 K), or 135 K (26%; +84 K) with graphite, against 66 K. Those figures count as 650 °C the 2 that didn't grow below that, and the 7 that didn't decompose (1 with graphite)."], "members": [{"member": "Mo₃Si(110)", "note": "None up to 923 K in rev-vdW-DF2, r²SCAN+rVV10, optB88-vdW and RPBE. With shared crowding, 373 K. The cycles already deposit from 348 K in optB88-vdW (solid C) and 423 K in RPBE (solid C), and only the favouring of that solid keeps this from counting. How much of it would form wasn't calculated. That rate is an upper bound, and the pressure can be several powers of ten off, so any etching, onset or end of growth there is unsure. In rev-vdW-DF2 at 300 to 400 °C a dose converts or removes nearly all of the main solid in the one layer within reach, so with a deeper reach it might go on. Near or below the simulated amounts of F*, DFT's layers rebuild the face or react, so their saturation is unsure, and a real face may go on reacting."}, {"member": "Mo₅Si₃(110)", "note": "None up to 923 K in rev-vdW-DF2, optB88-vdW and RPBE. The cycles already deposit from 498 K in r²SCAN+rVV10 (solid C), and only the favouring of that solid keeps this from counting. How much of it would form wasn't calculated. Any metal from the precursor by itself grows at this compound face's rates, though it would soon cover the face, so such growth may be false. That rate is an upper bound, and the pressure can be several powers of ten off, so any etching, onset or end of growth there is unsure. Growth counts as self-limited at 300 to 650 °C in r²SCAN+rVV10; 300 to 650 °C in optB88-vdW, though it's unlimited at a lower temperature. Only thresholds tell the two apart, so it may still rise in step with the dose. In rev-vdW-DF2 at 200 to 400 °C a dose converts or removes nearly all of the main solid in the one layer within reach, so with a deeper reach it might go on. Near or below the simulated amounts of F*, DFT's layers rebuild the face or react, so their saturation is unsure, and a real face may go on reacting.", "r²SCAN+rVV10": 523.0}, {"member": "hexagonal MoSi₂(10-11)", "note": "None up to 923 K in RPBE. With shared crowding, 623 K. At 325 °C rev-vdW-DF2 favours solid SiC after SiH3CH3, by 0.44 eV an atom. The model keeps such atoms on top, for another dose to remove, so a real film may be less pure, or that solid. That rate is an upper bound, and the pressure can be several powers of ten off, so any etching, onset or end of growth there is unsure. At 225 °C in rev-vdW-DF2 the cycles don't settle, but swing, and their mean is given. Such swings need the model's uniform layer, and may not be real. In rev-vdW-DF2 at 200 to 400 °C a dose converts or removes nearly all of the main solid in the one layer within reach, so with a deeper reach it might go on. Near or below the simulated amounts of F*, DFT's layers rebuild the face or react, so their saturation is unsure, and a real face may go on reacting."}, {"member": "tetragonal MoSi₂(110)", "note": "None up to 923 K in rev-vdW-DF2, r²SCAN+rVV10, optB88-vdW and RPBE. With shared crowding, 473 K. The cycles already deposit from 698 K in r²SCAN+rVV10 (solid C), and only the favouring of that solid keeps this from counting. How much of it would form wasn't calculated. Any metal from the precursor by itself grows at this compound face's rates, though it would soon cover the face, so such growth may be false. That rate is an upper bound, and the pressure can be several powers of ten off, so any etching, onset or end of growth there is unsure. At 75 °C in optB88-vdW the cycles don't settle, but swing, and their mean is given. Such swings need the model's uniform layer, and may not be real."}, {"member": "tetragonal MoSi₂(112)", "note": "None up to 923 K in RPBE. With shared crowding, 873 K. Any metal from the precursor by itself grows at this compound face's rates, though it would soon cover the face, so such growth may be false. That rate is an upper bound, and the pressure can be several powers of ten off, so any etching, onset or end of growth there is unsure. Growth counts as self-limited at 525 to 650 °C in rev-vdW-DF2; 275 to 650 °C in r²SCAN+rVV10; 325 to 650 °C in optB88-vdW, though it's unlimited at a lower temperature. Only thresholds tell the two apart, so it may still rise in step with the dose. Up to 400 °C the film is etched as MoF4 in only some functionals (400 °C in RPBE), so that may be their error. Near or below the simulated amounts of CHC*, F* and Si*, DFT's layers rebuild the face or react, so their saturation is unsure, and a real face may go on reacting.", "rev-vdW-DF2": 648.0}]}, {"quantity": "the lowest temperature at which the precursor by itself goes on depositing its metal, or a carbide, nitride, oxide or phosphide of it, in K", "methods_and_checks": ["Our own mean-field simulations of thermal ALD on one face of the film, every 25 °C from 50 to 650 °C, with rate constants from plane-wave DFT: rev-vdW-DF2's structures and vibrations, and each functional's single points. The model has only the film's own surface and buries free carbon only where a quantity says so, so it can miss the decomposition that ends a real window. It assumes that by-products never return, so that an uphill cycle can run, that a dose of Si or B limits itself, and that just one layer of a compound film can react in a cycle, and mixes freely. It also assumes that H and a co-reactant's own species don't crowd the precursor's, though in DFT's layers they do. Many windows rest on that, so a note gives rev-vdW-DF2's value with shared crowding where it differs. Each cycle has its own list of steps, whose choice can change a carbon-bearing precursor's growth hundreds of times, and decide whether there is any. A full layer can jam, since a step's products need their whole size in it, which can give a false lack of growth. Growth can be very sensitive to those sizes: making one residue 7% smaller cut one cycle's a hundredfold, and giving fragments that differ only in H their own sizes, in place of one, moved some onsets by over 200 K, in several functionals alike. Growth counts as the film's where it's near its composition, the precursor doesn't go on depositing with its residues, and no one foreign solid stays favoured, with over one atom a nm² of its foreign elements on the face, through all the doses (in unlimited growth, the precursor's) of the last cycle, or of most of the last ones where they swing. One usually is after some dose, so a real film may be impure. Growth doesn't count as self-limited where a longer dose of the precursor, or of a co-reactant with Al or Zn, was found to raise the deposit steeply, to several layers. All four functionals put every checked deposition from a halide, a carbonyl or RuO4 too far uphill, by about half of its enthalpy's mean size, so a lack of growth, or etching, may be false even where they agree. This model missed our pass mark against published processes (70% of each outcome right, and temperatures within 50 K, better than guessing their median and 75% in order). So did an earlier version, whose cases guided its changes. It ran at its own doses, on flat faces, and is fitted to no case, but wasn't built blind to any. Growth counted, self-limited or not, at any temperature that the paper tried, unless one foreign solid stayed favoured. The figures are rev-vdW-DF2's. Its new cases are too few for a pass. Of 6 processes that grew the metal, it grew it in 3, but all of those are just old cases with one more dose. In 6 that grew an oxide or a nitride, it grew no metal, but nothing else either. For 7 precursors, its temperatures of decomposition were a mean 219 K from the published ones (42% of the absolute temperature; +162 K with its sign), or 120 K (23%; +40 K) if their carbon can become graphite, against 85 K for guessing their median. Many of the published ones are only upper bounds, and one is disputed. On the old cases, which are no test of the changes, it grew the metal in 19 of the 24 that did (RPBE in 4, and rev-vdW-DF2 in 2 if every adsorbate crowds every other), and wrongly in 3 of the 11 that didn't. It was off by 78 K (16%; +58 K) in 18 lowest reported temperatures of growth, against 47 K for guessing, and by 267 K (50%; +255 K) in 8 of decomposition, or 126 K (24%; +37 K) with graphite, against 86 K. Temperatures outside 50 to 650 °C count as those ends, and without graphite 9 of the 15 precursors didn't decompose below 650 °C. Most of the processes that grew the metal burn the ligands of Ru, Rh or Ir, and none confirms the model's growth from a chloride, or of a silicide or an aluminide. The model also missed our pass mark on published processes for Co, Cu, Ni, Pt, W and four nitrides, with no silicide or aluminide among them. They were listed beforehand, but the model was then changed after runs on closely related cycles, and a few weren't calculated. In rev-vdW-DF2 it grew the metal in 13 of 15 that did (7 if every adsorbate crowds every other, and 4 in RPBE), though two of those were only a Cu precursor's own decomposition. The count stayed at 13 until more of nitrogen's steps were added, which made it 14, but that came after these results had been seen, so the gain is no test. It grew the metal in just 2 of 12 more that had been set aside as poorer tests. It grew a conducting nitride in 2 of 10 that did, and only from 450 °C. Of 28 that gave an oxide, another nitride or nothing, it wrongly grew the conductor in 11 (4 with that crowding), and nothing in 14. With O₂ or O₃ as the only co-reactant, all 12 processes of Co, Cu, Ni and W really gave oxides, but it gave the metal in 7. It was off by a mean 122 K (23% of the absolute temperature; +89 K with its sign) in 11 lowest reported temperatures of growth, most of all on the nitrides, against 79 K for guessing their median. In 11 temperatures of decomposition, many only bounds and none on Cu or Ni, it was off by 264 K (51%; +264 K), or 135 K (26%; +84 K) with graphite, against 66 K. Those figures count as 650 °C the 2 that didn't grow below that, and the 7 that didn't decompose (1 with graphite)."], "members": [{"member": "Mo₃Si(110)", "note": "None up to 923 K in rev-vdW-DF2, r²SCAN+rVV10, optB88-vdW and RPBE. That rate is an upper bound, and the pressure can be several powers of ten off, so any etching, onset or end of growth there is unsure. Near or below the simulated amounts of F*, DFT's layers rebuild the face or react, so their saturation is unsure, and a real face may go on reacting."}, {"member": "Mo₅Si₃(110)", "note": "None up to 923 K in rev-vdW-DF2, optB88-vdW and RPBE. Any metal from the precursor by itself grows at this compound face's rates, though it would soon cover the face, so such growth may be false. That rate is an upper bound, and the pressure can be several powers of ten off, so any etching, onset or end of growth there is unsure. Near or below the simulated amounts of F*, DFT's layers rebuild the face or react, so their saturation is unsure, and a real face may go on reacting.", "r²SCAN+rVV10": 523.0}, {"member": "hexagonal MoSi₂(10-11)", "note": "None up to 923 K in rev-vdW-DF2, r²SCAN+rVV10, optB88-vdW and RPBE. That rate is an upper bound, and the pressure can be several powers of ten off, so any etching, onset or end of growth there is unsure. Near or below the simulated amounts of F*, DFT's layers rebuild the face or react, so their saturation is unsure, and a real face may go on reacting."}, {"member": "tetragonal MoSi₂(110)", "note": "None up to 923 K in r²SCAN+rVV10 and RPBE. Any metal from the precursor by itself grows at this compound face's rates, though it would soon cover the face, so such growth may be false. That rate is an upper bound, and the pressure can be several powers of ten off, so any etching, onset or end of growth there is unsure.", "rev-vdW-DF2": 698.0, "optB88-vdW": 698.0}, {"member": "tetragonal MoSi₂(112)", "note": "None up to 923 K in RPBE. Perhaps lower in rev-vdW-DF2 and optB88-vdW. Any metal from the precursor by itself grows at this compound face's rates, though it would soon cover the face, so such growth may be false. That rate is an upper bound, and the pressure can be several powers of ten off, so any etching, onset or end of growth there is unsure. Near or below the simulated amounts of F*, DFT's layers rebuild the face or react, so their saturation is unsure, and a real face may go on reacting.", "rev-vdW-DF2": 323.0, "r²SCAN+rVV10": 398.0, "optB88-vdW": 323.0}]}, {"quantity": "the width of the film's window of self-limited growth up to 400 °C, in K (25 for each temperature in it)", "methods_and_checks": ["Our own mean-field simulations of thermal ALD on one face of the film, every 25 °C from 50 to 650 °C, with rate constants from plane-wave DFT: rev-vdW-DF2's structures and vibrations, and each functional's single points. The model has only the film's own surface and buries free carbon only where a quantity says so, so it can miss the decomposition that ends a real window. It assumes that by-products never return, so that an uphill cycle can run, that a dose of Si or B limits itself, and that just one layer of a compound film can react in a cycle, and mixes freely. It also assumes that H and a co-reactant's own species don't crowd the precursor's, though in DFT's layers they do. Many windows rest on that, so a note gives rev-vdW-DF2's value with shared crowding where it differs. Each cycle has its own list of steps, whose choice can change a carbon-bearing precursor's growth hundreds of times, and decide whether there is any. A full layer can jam, since a step's products need their whole size in it, which can give a false lack of growth. Growth can be very sensitive to those sizes: making one residue 7% smaller cut one cycle's a hundredfold, and giving fragments that differ only in H their own sizes, in place of one, moved some onsets by over 200 K, in several functionals alike. Growth counts as the film's where it's near its composition, the precursor doesn't go on depositing with its residues, and no one foreign solid stays favoured, with over one atom a nm² of its foreign elements on the face, through all the doses (in unlimited growth, the precursor's) of the last cycle, or of most of the last ones where they swing. One usually is after some dose, so a real film may be impure. Growth doesn't count as self-limited where a longer dose of the precursor, or of a co-reactant with Al or Zn, was found to raise the deposit steeply, to several layers. All four functionals put every checked deposition from a halide, a carbonyl or RuO4 too far uphill, by about half of its enthalpy's mean size, so a lack of growth, or etching, may be false even where they agree. This model missed our pass mark against published processes (70% of each outcome right, and temperatures within 50 K, better than guessing their median and 75% in order). So did an earlier version, whose cases guided its changes. It ran at its own doses, on flat faces, and is fitted to no case, but wasn't built blind to any. Growth counted, self-limited or not, at any temperature that the paper tried, unless one foreign solid stayed favoured. The figures are rev-vdW-DF2's. Its new cases are too few for a pass. Of 6 processes that grew the metal, it grew it in 3, but all of those are just old cases with one more dose. In 6 that grew an oxide or a nitride, it grew no metal, but nothing else either. For 7 precursors, its temperatures of decomposition were a mean 219 K from the published ones (42% of the absolute temperature; +162 K with its sign), or 120 K (23%; +40 K) if their carbon can become graphite, against 85 K for guessing their median. Many of the published ones are only upper bounds, and one is disputed. On the old cases, which are no test of the changes, it grew the metal in 19 of the 24 that did (RPBE in 4, and rev-vdW-DF2 in 2 if every adsorbate crowds every other), and wrongly in 3 of the 11 that didn't. It was off by 78 K (16%; +58 K) in 18 lowest reported temperatures of growth, against 47 K for guessing, and by 267 K (50%; +255 K) in 8 of decomposition, or 126 K (24%; +37 K) with graphite, against 86 K. Temperatures outside 50 to 650 °C count as those ends, and without graphite 9 of the 15 precursors didn't decompose below 650 °C. Most of the processes that grew the metal burn the ligands of Ru, Rh or Ir, and none confirms the model's growth from a chloride, or of a silicide or an aluminide. The model also missed our pass mark on published processes for Co, Cu, Ni, Pt, W and four nitrides, with no silicide or aluminide among them. They were listed beforehand, but the model was then changed after runs on closely related cycles, and a few weren't calculated. In rev-vdW-DF2 it grew the metal in 13 of 15 that did (7 if every adsorbate crowds every other, and 4 in RPBE), though two of those were only a Cu precursor's own decomposition. The count stayed at 13 until more of nitrogen's steps were added, which made it 14, but that came after these results had been seen, so the gain is no test. It grew the metal in just 2 of 12 more that had been set aside as poorer tests. It grew a conducting nitride in 2 of 10 that did, and only from 450 °C. Of 28 that gave an oxide, another nitride or nothing, it wrongly grew the conductor in 11 (4 with that crowding), and nothing in 14. With O₂ or O₃ as the only co-reactant, all 12 processes of Co, Cu, Ni and W really gave oxides, but it gave the metal in 7. It was off by a mean 122 K (23% of the absolute temperature; +89 K with its sign) in 11 lowest reported temperatures of growth, most of all on the nitrides, against 79 K for guessing their median. In 11 temperatures of decomposition, many only bounds and none on Cu or Ni, it was off by 264 K (51%; +264 K), or 135 K (26%; +84 K) with graphite, against 66 K. Those figures count as 650 °C the 2 that didn't grow below that, and the 7 that didn't decompose (1 with graphite)."], "members": [{"member": "Mo₃Si(110)", "note": "With shared crowding, 25 K. That rate is an upper bound, and the pressure can be several powers of ten off, so any etching, onset or end of growth there is unsure. In rev-vdW-DF2 at 300 to 400 °C a dose converts or removes nearly all of the main solid in the one layer within reach, so with a deeper reach it might go on. Near or below the simulated amounts of F*, DFT's layers rebuild the face or react, so their saturation is unsure, and a real face may go on reacting.", "rev-vdW-DF2": 0.0, "r²SCAN+rVV10": 0.0, "optB88-vdW": 0.0, "RPBE": 0.0}, {"member": "Mo₅Si₃(110)", "note": "Any metal from the precursor by itself grows at this compound face's rates, though it would soon cover the face, so such growth may be false. That rate is an upper bound, and the pressure can be several powers of ten off, so any etching, onset or end of growth there is unsure. Growth counts as self-limited at 300 to 650 °C in r²SCAN+rVV10; 300 to 650 °C in optB88-vdW, though it's unlimited at a lower temperature. Only thresholds tell the two apart, so it may still rise in step with the dose. In rev-vdW-DF2 at 200 to 400 °C a dose converts or removes nearly all of the main solid in the one layer within reach, so with a deeper reach it might go on. Near or below the simulated amounts of F*, DFT's layers rebuild the face or react, so their saturation is unsure, and a real face may go on reacting.", "rev-vdW-DF2": 0.0, "r²SCAN+rVV10": 0.0, "optB88-vdW": 0.0, "RPBE": 0.0}, {"member": "hexagonal MoSi₂(10-11)", "note": "With shared crowding, 75 K. At 325 °C rev-vdW-DF2 favours solid SiC after SiH3CH3, by 0.44 eV an atom. The model keeps such atoms on top, for another dose to remove, so a real film may be less pure, or that solid. That rate is an upper bound, and the pressure can be several powers of ten off, so any etching, onset or end of growth there is unsure. At 225 °C in rev-vdW-DF2 the cycles don't settle, but swing, and their mean is given. Such swings need the model's uniform layer, and may not be real. In rev-vdW-DF2 at 200 to 400 °C a dose converts or removes nearly all of the main solid in the one layer within reach, so with a deeper reach it might go on. Near or below the simulated amounts of F*, DFT's layers rebuild the face or react, so their saturation is unsure, and a real face may go on reacting.", "RPBE": 0.0}, {"member": "tetragonal MoSi₂(110)", "note": "With shared crowding, 175 K. Any metal from the precursor by itself grows at this compound face's rates, though it would soon cover the face, so such growth may be false. That rate is an upper bound, and the pressure can be several powers of ten off, so any etching, onset or end of growth there is unsure. At 75 °C in optB88-vdW the cycles don't settle, but swing, and their mean is given. Such swings need the model's uniform layer, and may not be real.", "rev-vdW-DF2": 0.0, "r²SCAN+rVV10": 0.0, "optB88-vdW": 0.0, "RPBE": 0.0}, {"member": "tetragonal MoSi₂(112)", "note": "Any metal from the precursor by itself grows at this compound face's rates, though it would soon cover the face, so such growth may be false. That rate is an upper bound, and the pressure can be several powers of ten off, so any etching, onset or end of growth there is unsure. Growth counts as self-limited at 525 to 650 °C in rev-vdW-DF2; 275 to 650 °C in r²SCAN+rVV10; 325 to 650 °C in optB88-vdW, though it's unlimited at a lower temperature. Only thresholds tell the two apart, so it may still rise in step with the dose. Up to 400 °C the film is etched as MoF4 in only some functionals (400 °C in RPBE), so that may be their error. Near or below the simulated amounts of CHC*, F* and Si*, DFT's layers rebuild the face or react, so their saturation is unsure, and a real face may go on reacting.", "rev-vdW-DF2": 0.0, "RPBE": 0.0}]}]}